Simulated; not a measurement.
{"material": "amorphous As₁₇Si₁₃S₄₉Te₂₁", "family": "chalcogenide glasses", "design": {"Ge": 0, "As": 17, "Sb": 0, "Si": 13, "Ga": 0, "chalcogens": {"S": 70, "Te": 30}}, "nominal_atomic_percent": {"As": 17, "Si": 13, "S": 49.0, "Te": 21.0}, "method": "One small cell of this glass, which a learned potential quenched from the melt. r²SCAN-D3 in the DFT code relaxed the atoms without spin, in a cell whose volume the potential had set, and HSE06 was run on the result. A gap lies between a cell's highest filled and lowest empty levels at Γ. The gap without tail states leaves about four orbitals per hundred atoms out of each band. The formation energy is from the elements' crystals, with no correction. The quench is many orders of magnitude faster than any real melt's, and the glass has no hydrogen or pores, so a deposited film may be denser or lighter. This composition may crystallise or unmix when it is really melted. In tests r²SCAN-D3 lowered the potential's resting cells by 20 to 75 meV/atom, so the potential's structures are approximate.", "check_against_measurements": "None of these values has been checked against measurements.", "atoms_in_the_cell": {"As": 14, "S": 40, "Si": 11, "Te": 17}, "shows_crystalline_order": false, "formation_energy_ev_per_atom": -0.25, "r2scan_gap_ev": 1.035, "r2scan_gap_without_tail_states_ev": 1.629, "hse06_gap_ev": 1.523, "hse06_gap_without_tail_states_ev": 2.149, "relaxation": {"converged": true, "steps": 9, "energy_change_ev": -1.445, "largest_force_left_ev_per_angstrom": 0.055}, "structure_from_the_learned_potential": {"cubic_cell_side_angstrom": 13.571, "positions_angstrom": {"As": [[12.36, 6.744, 11.622], [7.76, 0.598, 9.377], [0.01, 3.716, 10.202], [9.324, 8.776, 13.31], [2.606, 5.033, 5.66], [0.329, 5.746, 1.228], [10.408, 12.412, 10.658], [8.195, 2.423, 3.148], [3.413, 3.783, 8.755], [2.119, 10.784, 2.266], [8.906, 0.96, 6.183], [6.705, 7.36, 12.184], [7.094, 11.391, 4.918], [12.255, 7.569, 1.423]], "S": [[10.12, 0.246, 1.47], [6.644, 4.064, 3.494], [6.826, 3.541, 13.481], [9.067, 2.003, 8.183], [5.052, 11.932, 4.095], [0.368, 11.475, 5.236], [9.368, 8.015, 3.527], [4.312, 2.259, 1.428], [9.667, 5.689, 6.556], [8.495, 8.413, 11.231], [10.463, 10.776, 5.567], [8.927, 11.855, 12.317], [2.257, 13.031, 1.954], [4.224, 3.731, 6.616], [1.766, 1.63, 12.85], [6.734, 13.519, 0.591], [9.341, 1.84, 12.344], [13.469, 3.648, 7.906], [1.887, 7.243, 1.994], [12.351, 2.899, 0.358], [8.942, 12.271, 8.941], [12.553, 1.729, 10.638], [3.909, 6.689, 4.785], [11.699, 4.953, 10.424], [11.609, 10.652, 2.528], [11.919, 0.177, 4.18], [2.63, 11.858, 12.274], [4.944, 1.215, 11.578], [0.699, 5.962, 12.586], [9.647, 3.682, 1.906], [12.78, 0.206, 7.667], [3.263, 7.406, 10.706], [1.353, 1.437, 5.527], [7.269, 8.34, 0.598], [8.116, 11.049, 2.901], [2.485, 4.051, 3.58], [6.663, 1.242, 5.837], [9.484, 2.776, 4.982], [4.761, 5.84, 1.378], [12.994, 13.011, 13.285]], "Si": [[10.379, 2.191, 0.619], [0.715, 1.72, 7.562], [9.864, 10.077, 3.638], [11.999, 11.64, 4.368], [5.696, 1.713, 13.429], [13.237, 1.458, 12.622], [3.27, 5.903, 2.911], [1.554, 13.19, 13.524], [13.421, 13.509, 5.659], [5.637, 3.919, 1.63], [8.721, 0.082, 13.412]], "Te": [[0.333, 7.642, 8.097], [10.446, 6.289, 13.537], [11.254, 9.903, 10.292], [7.303, 5.087, 6.589], [11.518, 6.898, 3.819], [5.816, 13.509, 7.645], [1.905, 9.829, 13.384], [3.126, 7.399, 8.291], [0.233, 10.097, 9.338], [4.913, 9.069, 11.295], [6.619, 5.994, 9.09], [4.718, 10.317, 2.345], [6.532, 8.873, 5.602], [5.627, 3.507, 10.148], [7.711, 8.965, 8.071], [2.673, 1.274, 9.066], [10.216, 7.624, 7.875]]}}, "structure_relaxed_by_dft": {"cubic_cell_side_angstrom": 13.571, "positions_angstrom": {"As": [[12.486, 6.744, 11.375], [8.028, 0.673, 9.441], [13.557, 3.671, 10.025], [9.228, 8.518, 13.405], [2.566, 5.151, 5.745], [0.502, 5.659, 1.125], [10.495, 12.432, 10.921], [8.198, 2.502, 3.157], [3.302, 3.775, 8.771], [2.161, 10.743, 2.252], [8.773, 1.139, 6.186], [6.645, 7.143, 12.112], [7.189, 11.592, 4.574], [12.34, 7.345, 1.431]], "S": [[10.173, 0.208, 1.507], [6.668, 4.208, 3.39], [6.751, 3.545, 13.477], [9.012, 2.217, 8.183], [5.23, 12.168, 3.684], [0.3, 11.301, 5.25], [9.461, 7.911, 3.226], [4.367, 2.109, 1.556], [9.524, 5.768, 6.762], [8.511, 8.169, 11.281], [10.383, 10.654, 5.362], [8.774, 11.853, 12.333], [2.007, 12.999, 1.99], [4.084, 3.732, 6.596], [1.767, 1.705, 12.895], [6.843, 0.095, 0.901], [9.34, 1.766, 12.381], [13.388, 3.481, 7.752], [1.745, 7.295, 2.138], [12.392, 2.811, 0.405], [9.334, 12.418, 9.001], [12.496, 1.731, 10.595], [3.928, 6.744, 4.758], [11.713, 5.007, 10.146], [11.721, 10.616, 2.393], [11.876, 0.111, 4.302], [2.757, 11.889, 12.343], [5.063, 1.013, 11.637], [0.773, 5.945, 12.43], [9.654, 3.694, 1.871], [12.918, 13.562, 7.738], [3.291, 7.505, 10.9], [1.4, 1.254, 5.538], [7.294, 7.772, 0.671], [8.213, 10.931, 2.565], [2.31, 4.146, 3.672], [6.528, 1.443, 6.048], [9.429, 2.954, 4.988], [4.448, 5.682, 1.253], [13.036, 12.964, 13.066]], "Si": [[10.399, 2.133, 0.648], [0.773, 1.57, 7.575], [9.921, 9.991, 3.395], [11.988, 11.558, 4.283], [5.7, 1.636, 13.466], [13.259, 1.447, 12.561], [3.193, 5.929, 2.945], [1.563, 13.223, 13.486], [13.453, 13.356, 5.692], [5.544, 3.865, 1.608], [8.712, 0.05, 13.508]], "Te": [[0.426, 7.893, 8.519], [10.651, 6.185, 13.379], [11.294, 9.927, 10.724], [7.153, 5.505, 6.536], [11.484, 6.736, 3.811], [6.179, 13.335, 7.699], [1.62, 9.998, 13.344], [3.216, 7.535, 8.456], [0.33, 10.302, 9.893], [4.971, 9.054, 11.561], [6.198, 6.124, 9.034], [4.762, 10.374, 2.09], [6.628, 9.125, 5.404], [5.484, 3.619, 10.163], [7.635, 9.206, 7.905], [2.59, 1.292, 9.233], [10.055, 7.897, 7.872]]}}, "run_times": ["a learned potential's quench at 0.5 K/ps in LAMMPS, 4 melts to a run, 4 runs (400 atoms): 6,224 to 6,265 s each on 4 vCPUs (AMD EPYC).", "a learned potential's quench of 6 small cells in LAMMPS (82 atoms): 247 s on 4 vCPUs (AMD EPYC).", "r²SCAN-D3 relaxation, 6 runs (80 to 82 atoms): 128 to 577 s each on 16 vCPUs (AMD EPYC, Intel Xeon).", "r²SCAN-D3 single point, 6 runs (80 to 82 atoms): 17 to 34 s each on 16 vCPUs (Intel Xeon).", "HSE06 single point, 6 runs (80 to 82 atoms): 209 to 306 s each on 16 vCPUs (Intel Xeon)."]}